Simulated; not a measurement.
{"formula": "V10Fe", "space_group": "C2/m", "property": "magnetocrystalline anisotropy and orbital moments", "method": {"name": "r²SCAN with spin–orbit coupling, in the projected form, by second variation, summed by tetrahedra, without the spins' canting", "program": "dft", "known_error": "On 20 ferromagnetic metals in our tests, given their measured structures and orders, it had the measured easy direction for 16 and the anisotropy constant within a factor of two for 10, but another order can reverse its sign. r²SCAN has no unique form for spins that can tilt. On 60 random magnets with small cells, in the DFT code but with smearing, older PAW data and coarser k-meshes, the spin–orbit part in its multicollinear form, which we trust less, differed from the projected form's by a median of 21%, and had the other sign for 6."}, "notes": ["In the calculated order, spins are opposed in all of the Fe–V1 pairs at 2.51 Å and in all of the Fe–V4 pairs at 2.57 Å. An element's sites are numbered as they come in the structure. The real crystal's pattern can be another.", "The anisotropy is for 0 K, and includes the dipolar energy. We haven't tested the orbital moments against measurements.", "The remaining notes are on the crystal's structure and ground state.", "r²SCAN can give a metal moments that are too large, or that the real one lacks, and can choose the wrong order."], "values": {"anisotropy_constant_MJ_per_m3": 0.03, "anisotropy_energy_meV_per_magnetic_atom": 0.0054, "easy_axis": "[1 0 0.23]", "hard_axis": "[0.21 0 1]", "direction_is_clear_of_the_k_point_error": true, "spin_magnetisation_T": 0.13, "orbital_moments_μB": {"spins along [1 0 0.23]": {"V1": -0.014, "V2": -0.008, "V4": -0.014, "V5": -0.001, "Fe": 0.031}, "spins along b": {"V1": -0.016, "V2": -0.011, "V4": -0.011, "V5": -0.002, "Fe": 0.03}}}, "structure": {"cell": {"a": 12.139, "b": 4.232, "c": 6.399, "beta": 119.4}, "sites": [["V", "4i", 0.0898, 0, 0.4466], ["V", "4i", 0.1821, 0, 0.9106], ["V", "4i", 0.2764, 0, 0.3684], ["V", "4i", 0.3662, 0, 0.8222], ["V", "4i", 0.4528, 0, 0.275], ["Fe", "2a", 0, 0, 0]], "relaxed_in": "r²SCAN", "starting_structure": "a guess, made by putting other elements into another crystal's structure, and relaxing or resizing it with learned potentials"}, "ground_state": {"method": "r²SCAN", "program": "dft", "energy_above_hull_meV_per_atom": null, "magnetic_order": "ferrimagnetic"}, "notes_on_the_results": {"notes": ["Spin–orbit coupling is added to the collinear state by second variation. In r²SCAN the spin moments within atomic spheres are V1 0.69, V2 0.40, V3 −0.18, V4 0.63, V5 −0.26, Fe −1.61 μB. The magnetic atoms are taken to be those of V1, V4 and Fe.", "The easiest direction is [1 0 0.23]. Spins along b cost 0.0054 meV per magnetic atom more, and along [0.21 0 1], the hardest, 0.0082. The barrier between the first two is K = 0.0303 MJ/m³, to within about 0.0027 from the k-points and how they are summed.", "In meV per magnetic atom, the energy along b less that along [1 0 0.23] is made of +0.0026 from spin–orbit coupling in second variation with smearing, −0.0009 from removing the smearing and +0.0037 from the dipolar fields between the atoms (without a sample's shape). Half the change in each element's spin–orbit energy is V −0.0001, Fe +0.0027. That splits what two elements cause together equally between them, and would add up to the first part if second order were exact.", "Orbital moments are means over a site's atoms, projected on orthogonalised (Löwdin) atomic orbitals, in second variation, and positive where parallel to the atom's spin.", "The anisotropy field 2|K|/M would be 0.58 T and the hardness 1.48, but no field, magnetic hardness or energy product is given as a value where μ₀M is under 0.2 T.", "The dipolar part is summed over the spin density of the run without spin–orbit coupling. It leaves out each atom's field on itself, taking an atom to be all the points that lie nearest to it. With touching spheres as the atoms, it would be +0.0038 meV per magnetic atom, in place of +0.0037.", "In its projected form, r²SCAN sees the spin density only along the direction that is being tested, so a tilt of the spins away from that direction has no exchange field. Symmetry lets the spins cant when they lie along some of these directions. The projected form leaves out the energy of that canting, which can exceed the whole anisotropy, and reverse its sign.", "The finest k-mesh has 2,160 points. The directions' energies are summed on it by tetrahedra, which have no smearing but converge more slowly with the k-mesh. The density, the spin and orbital moments and the elements' shares have a Gaussian smearing of 0.1 eV. The PAW data and the cutoff, of 561 eV, are the defaults of the DFT code.", "The remaining notes are on the crystal's structure and ground state.", "The energy above the hull isn't given."]}, "run_times": {"this_property": ["r²SCAN single point (11 atoms, 270 k-points, spin-polarised): 36 s on 8 vCPUs (Intel Xeon).", "NumPy and SciPy, dipolar sum over the spin density: 5 s on 8 vCPUs (Intel Xeon).", "r²SCAN single point with force-theorem magnetic anisotropy, continued from the converged state (11 atoms, 270 k-points, 2,160-point k-mesh for the non-self-consistent bands, spin-polarised): 5.2 min on 8 vCPUs (Intel Xeon).", "Together these used 47 vCPU-minutes."]}}